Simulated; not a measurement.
{"material": "C2/m Al₂O₃(100) on Cm InGa₃N₄(010) [wurtzite (11-20)]", "family": "junctions of semiconductors and insulators", "design": {"substrate": "InGa3N4", "film": "Al2O3 C2/m", "fit": 1}, "method": "One abrupt interface between two stoichiometric slabs in vacuum, at 0 K, with the film strained to the substrate. Indices are on the axes of each space group's standard setting. Each crystal was relaxed beforehand in r²SCAN+rVV10 in VASP. The learned potential PET-MAD ranked its faces and endings, and with D3 chose the arrangement, and but for magnetic metals and some other magnets set the film's thinning and inner displacements and each slab's far face, which DFT holds as they are. r²SCAN+rVV10 in our DFT code (PAW, 480 eV, dipole correction) relaxed up to 6 Å on each side of the interface, and the same atoms of each slab alone, for up to three pairs of endings. The values are those of the pair with the highest work of separation less the cost of its two cuts, which is the potential's less what the bare slabs gain in DFT. Band edges are those of the unstrained bulk crystals in HSE06, plus any spin–orbit shift from r²SCAN in VASP, lined up by the atoms' potentials in each slab's middle, and followed to the interface along any field there.", "check_against_measurements": {"summary": "The valence offsets were compared with published measurements on 103 pairs, whatever face was measured, and the conduction offsets on 40, many of them derived from measured gaps. They were 0.91 and 0.93 eV off (root mean square). Half of the valence offsets were within 0.38 eV, but 19 missed by over 1 eV, and the worst by 3.9 eV. Sorted afterwards, those with a face that is said to be made neutral by a partly filled plane, or with a warning of a field, did no better than predicting no change, and those with a gap of over 6 eV were about 1.2 eV off. The work and the dipole are unchecked. About a fifth of the library was added after this comparison: most of its magnets, ordered alloys and semimetals, every crystal of over 24 atoms, and those with Pr, Nd or a noble gas.", "properties": {"valence offset": {"bar": "missed, with a mean error in a change of 0.92 eV, against a bar of 0.35 and 1.76 for predicting no change", "least_change_taken_as_resolved": "0.95 eV"}, "conduction offset": {"bar": "missed, with a mean error in a change of 0.70 eV, against a bar of 0.35 and 1.42 for predicting no change", "least_change_taken_as_resolved": "0.95 eV"}}}, "known_limit": "Our DFT code often warns that a k-mesh, which is shifted off Γ, lacks the crystal's symmetry. For 107 bulk crystals with that warning, the HSE06 gaps were within 0.1 eV of VASP's. Its effect on the slabs is untested.", "warnings": ["InGa₃N₄ is a small ordered cell, which stands for a crystal whose mixed atoms are usually disordered. Its gap and band edges may differ from a random one's by a few tenths of an eV.", "Nothing tests how far the two crystals would react in time, or whether this interface could be grown. Other faces, endings or oxygen contents can give very different values."], "substrate": {"formula": "InGa3N4", "space_group": "Cm", "lattice_lengths_A": [12.058, 3.263, 5.677], "face": "(010)", "cells_in_the_ending": 1, "outer_planes_before_relaxing": "InGa₃N₄, InGa₃N₄ at 1.6 Å", "on_the_relaxed_bare_face": "each element's outermost atom lies at a depth of 0.0 Å for N, 0.1 Å for In and 0.4 Å for Ga", "hse06_gap_eV": 2.19, "r2scan_rvv10_gap_without_spin_orbit_coupling_eV": 1.36, "spin_orbit_coupling_included": true, "bare_ionisation_energy_eV": 6.17, "bare_electron_affinity_eV": 3.99}, "film": {"formula": "Al2O3", "space_group": "C2/m", "lattice_lengths_A": [11.754, 2.903, 5.61], "face": "(100)", "cells_in_the_ending": 1, "outer_planes_before_relaxing": "AlO₂, Al at 0.9 Å, O₂ at 2.0 Å", "on_the_relaxed_bare_face": "each element's outermost atom lies at a depth of 0.0 Å for O and 0.2 Å for Al", "note": "The lattice lengths are the unstrained crystal's, and the bare levels the strained film's.", "hse06_gap_eV": 6.64, "r2scan_rvv10_gap_without_spin_orbit_coupling_eV": 5.57, "spin_orbit_coupling_included": false, "bare_ionisation_energy_eV": 8.03, "bare_electron_affinity_eV": 1.39}, "fit": "4 cells of Al₂O₃(100) on 1 of InGa₃N₄(010), with [010] along [001], in 60.5 Å² and 272 atoms; the film is strained by −2.2% and −5.0% in the plane and +4.0% along its normal", "values": {"valence_offset_eV": -1.47, "conduction_offset_eV": 2.98, "work_of_separation_J_per_m2": 0.78, "shortest_distance_across_A": 2.03, "interface_dipole_eV": 0.38, "alignment": "straddling (type I), with the lower conduction edge in InGa₃N₄ and the higher valence edge in InGa₃N₄"}, "standard_errors": {}, "definitions": {"valence_offset_eV": "The film's valence edge less the substrate's.", "conduction_offset_eV": "The film's conduction edge less the substrate's.", "work_of_separation_J_per_m2": "The energy to part the interface into two relaxed slabs, with the film still strained.", "shortest_distance_across_A": "The shortest distance between an atom of the substrate and one of the film.", "interface_dipole_eV": "How far joining raises the film's levels against the substrate's, from where a common vacuum level puts them."}, "search": ["the learned potential PET-MAD, with D3's dispersion, relaxed 32 placings, and has a work of separation of 0.76 J/m² for this one", "InGa₃N₄ ends, before relaxing and in one cell of its face, in InGa₃N₄, InGa₃N₄ at 1.6 Å", "Al₂O₃ ends, before relaxing and in one cell of its face, in AlO₂, Al at 0.9 Å, O₂ at 2.0 Å", "InGa₃N₄'s indices are on its ordered cell's axes, and its (010) is the (11-20) face of its parent wurtzite"], "other_endings": [], "bonding": "shortest distance across 2.03 Å (Al–N, the film's atom first); contacts within 1.17 times their covalent radii and 0.7 Å of both atoms' shortest: Al–N 3.3 per nm² at 2.03–2.13 Å, O–In 1.7 per nm² at 2.26 Å, Al–In 1.7 per nm² at 2.95 Å", "structure": {"cell_A": [[5.677, 0.0, 0.0], [0.051, 10.665, 0.0], [0.0, 0.0, 60.48]], "symbols": "In Ga Ga Ga N N N N In Ga Ga Ga N N N N In Ga Ga Ga N N N N In Ga Ga Ga N N N N In Ga Ga Ga N N N N In Ga Ga Ga N N N N In Ga Ga Ga N N N N In Ga Ga Ga N N N N In Ga Ga Ga N N N N In Ga Ga Ga N N N N In Ga Ga Ga N N N N In Ga Ga Ga N N N N In Ga Ga Ga N N N N In Ga Ga Ga N N N N O O Al Al O O Al Al O O O O Al Al O O Al Al O O O O Al Al O O Al Al O O O O Al Al O O Al Al O O O O Al Al O O Al Al O O O O Al Al O O Al Al O O O O Al Al O O Al Al O O O O Al Al O O Al Al O O O O Al Al O O Al Al O O O O Al Al O O Al Al O O O O Al Al O O Al Al O O O O Al Al O O Al Al O O O O Al Al O O Al Al O O O O Al Al O O Al Al O O O O Al Al O O Al Al O O O O Al Al O O Al Al O O", "substrate_atoms": 112, "positions_from_the_learned_potential_A": [[2.76, 5.26, 7.65], [1.18, 2.55, 7.95], [2.64, 10.59, 7.92], [1.16, 7.87, 8.0], [2.9, 3.23, 7.71], [0.99, 0.77, 7.5], [2.8, 8.75, 7.84], [0.87, 6.09, 7.65], [5.63, 0.02, 9.17], [3.83, 8.04, 9.31], [5.7, 5.36, 9.24], [3.82, 2.66, 9.29], [5.69, 8.57, 9.37], [3.92, 6.1, 9.2], [0.02, 3.35, 9.3], [3.65, 0.7, 9.31], [2.88, 5.35, 10.9], [0.97, 2.7, 10.97], [2.79, 0.01, 10.95], [0.98, 7.96, 10.98], [2.87, 3.22, 10.94], [1.02, 0.77, 10.88], [2.85, 8.67, 10.96], [0.86, 6.0, 10.92], [0.0, 0.0, 12.56], [3.82, 8.04, 12.56], [5.67, 5.35, 12.56], [3.78, 2.62, 12.56], [0.04, 8.54, 12.56], [3.91, 6.12, 12.56], [5.66, 3.35, 12.56], [3.67, 0.67, 12.56], [2.87, 5.33, 14.19], [0.95, 2.71, 14.19], [2.81, 0.02, 14.19], [0.97, 7.96, 14.19], [2.86, 3.21, 14.19], [1.05, 0.78, 14.19], [2.85, 8.68, 14.19], [0.86, 6.0, 14.19], [0.0, 0.0, 15.82], [3.82, 8.04, 15.82], [5.67, 5.35, 15.82], [3.78, 2.62, 15.82], [0.04, 8.54, 15.82], [3.91, 6.12, 15.82], [5.66, 3.35, 15.82], [3.67, 0.67, 15.82], [2.87, 5.33, 17.46], [0.95, 2.71, 17.46], [2.81, 0.02, 17.46], [0.97, 7.96, 17.46], [2.86, 3.21, 17.46], [1.05, 0.78, 17.46], [2.85, 8.68, 17.46], [0.86, 6.0, 17.46], [0.0, 0.0, 19.09], [3.82, 8.04, 19.09], [5.67, 5.35, 19.09], [3.78, 2.62, 19.09], [0.04, 8.54, 19.09], [3.91, 6.12, 19.09], [5.66, 3.35, 19.09], [3.67, 0.67, 19.09], [2.87, 5.33, 20.72], [0.95, 2.71, 20.72], [2.81, 0.02, 20.72], [0.97, 7.96, 20.72], [2.86, 3.21, 20.72], [1.05, 0.78, 20.72], [2.85, 8.68, 20.72], [0.86, 6.0, 20.72], [0.0, 0.0, 22.35], [3.82, 8.04, 22.35], [5.67, 5.35, 22.35], [3.78, 2.62, 22.35], [0.04, 8.54, 22.35], [3.91, 6.12, 22.35], [5.66, 3.35, 22.35], [3.67, 0.67, 22.35], [2.87, 5.33, 23.98], [0.95, 2.71, 23.98], [2.81, 0.02, 23.98], [0.97, 7.96, 23.98], [2.86, 3.21, 23.98], [1.05, 0.78, 23.98], [2.85, 8.68, 23.98], [0.86, 6.0, 23.98], [0.02, 0.02, 25.66], [3.83, 8.05, 25.56], [5.65, 5.34, 25.6], [3.79, 2.63, 25.56], [0.04, 8.56, 25.55], [3.87, 6.1, 25.7], [5.66, 3.34, 25.55], [3.67, 0.67, 25.66], [2.79, 5.35, 27.4], [0.96, 2.72, 27.2], [2.82, 0.06, 27.35], [0.99, 7.99, 27.17], [2.82, 3.25, 27.17], [1.05, 0.79, 27.37], [2.84, 8.72, 27.2], [0.82, 6.04, 27.25], [5.67, 10.56, 28.93], [4.01, 7.95, 28.5], [5.44, 5.27, 28.69], [3.98, 2.58, 28.52], [5.72, 8.57, 28.65], [3.82, 6.19, 29.07], [5.58, 3.45, 28.58], [3.7, 0.81, 28.98], [0.82, 0.84, 52.98], [0.84, 3.79, 52.96], [2.26, 4.98, 52.73], [0.83, 2.31, 52.02], [2.25, 2.29, 50.98], [2.26, 5.01, 50.9], [0.84, 4.98, 49.9], [2.25, 2.38, 49.06], [0.83, 3.52, 49.0], [0.82, 1.07, 48.87], [2.24, 2.2, 47.09], [5.13, 10.4, 46.93], [0.82, 0.88, 46.92], [2.26, 3.6, 46.02], [0.84, 3.57, 45.01], [0.82, 1.02, 45.03], [2.24, 0.99, 44.02], [0.83, 3.71, 43.12], [2.26, 4.86, 43.11], [5.09, 2.39, 42.95], [0.83, 3.55, 41.16], [0.83, 1.09, 41.0], [2.25, 2.23, 40.99], [0.84, 4.96, 40.09], [2.26, 4.93, 39.08], [2.25, 2.37, 39.1], [0.83, 2.34, 38.09], [2.29, 10.4, 37.19], [0.82, 0.88, 37.18], [0.84, 3.75, 37.02], [2.26, 4.87, 35.23], [5.08, 2.42, 35.1], [0.83, 3.56, 35.06], [2.27, 0.96, 34.21], [0.81, 0.94, 33.26], [0.84, 3.64, 33.15], [5.11, 3.63, 32.1], [0.84, 1.03, 31.51], [5.07, 2.14, 31.19], [5.19, 10.4, 31.13], [0.84, 6.17, 52.98], [0.86, 9.12, 52.96], [2.29, 10.32, 52.73], [0.85, 7.64, 52.02], [2.27, 7.62, 50.98], [2.28, 10.34, 50.9], [0.87, 10.31, 49.9], [2.27, 7.71, 49.06], [0.86, 8.85, 49.0], [0.85, 6.4, 48.87], [2.27, 7.53, 47.09], [5.1, 5.06, 46.93], [0.85, 6.21, 46.92], [2.28, 8.93, 46.02], [0.86, 8.91, 45.01], [0.85, 6.35, 45.03], [2.27, 6.32, 44.02], [0.86, 9.05, 43.12], [2.28, 10.19, 43.11], [5.11, 7.73, 42.95], [0.86, 8.88, 41.16], [0.85, 6.42, 41.0], [2.27, 7.56, 40.99], [0.87, 10.29, 40.09], [2.29, 10.26, 39.08], [2.27, 7.71, 39.1], [0.85, 7.68, 38.09], [2.26, 5.07, 37.19], [0.84, 6.22, 37.18], [0.86, 9.08, 37.02], [2.29, 10.21, 35.24], [5.11, 7.75, 35.09], [0.86, 8.89, 35.07], [2.31, 6.29, 34.19], [0.86, 6.26, 33.23], [0.87, 8.99, 33.17], [5.12, 8.94, 32.16], [0.88, 6.33, 31.44], [5.12, 7.48, 31.24], [5.2, 5.07, 31.08], [3.66, 0.84, 52.98], [3.68, 3.79, 52.96], [5.1, 4.98, 52.73], [3.67, 2.31, 52.02], [5.08, 2.29, 50.98], [5.1, 5.01, 50.9], [3.68, 4.98, 49.9], [5.09, 2.38, 49.06], [3.67, 3.52, 49.0], [3.66, 1.07, 48.87], [5.08, 2.2, 47.09], [2.29, 10.4, 46.93], [3.66, 0.88, 46.92], [5.09, 3.6, 46.02], [3.67, 3.57, 45.01], [3.66, 1.02, 45.03], [5.08, 0.99, 44.02], [3.67, 3.71, 43.12], [5.09, 4.86, 43.11], [2.25, 2.39, 42.95], [3.67, 3.55, 41.16], [3.67, 1.09, 41.0], [5.09, 2.23, 40.99], [3.68, 4.96, 40.09], [5.1, 4.93, 39.08], [5.08, 2.37, 39.1], [3.67, 2.34, 38.09], [5.12, 10.4, 37.19], [3.66, 0.88, 37.18], [3.68, 3.75, 37.02], [5.1, 4.88, 35.23], [2.26, 2.42, 35.1], [3.68, 3.57, 35.06], [5.03, 0.96, 34.2], [3.64, 0.92, 33.14], [3.69, 3.66, 33.13], [2.26, 3.65, 32.12], [3.6, 0.94, 31.09], [2.21, 2.2, 31.15], [2.2, 10.42, 31.13], [3.68, 6.17, 52.98], [3.7, 9.12, 52.96], [5.12, 10.32, 52.73], [3.69, 7.64, 52.02], [5.11, 7.62, 50.98], [5.12, 10.34, 50.9], [3.7, 10.31, 49.9], [5.11, 7.71, 49.06], [3.69, 8.85, 49.0], [3.69, 6.4, 48.87], [5.11, 7.53, 47.09], [2.27, 5.06, 46.93], [3.69, 6.21, 46.92], [5.12, 8.93, 46.02], [3.7, 8.91, 45.01], [3.68, 6.35, 45.03], [5.1, 6.32, 44.02], [3.7, 9.05, 43.12], [5.12, 10.19, 43.11], [2.28, 7.73, 42.95], [3.7, 8.88, 41.16], [3.69, 6.42, 41.0], [5.11, 7.56, 40.99], [3.71, 10.29, 40.09], [5.13, 10.26, 39.08], [5.11, 7.71, 39.1], [3.69, 7.68, 38.09], [5.1, 5.07, 37.19], [3.68, 6.22, 37.18], [3.7, 9.08, 37.02], [5.11, 10.21, 35.24], [2.29, 7.75, 35.1], [3.7, 8.89, 35.07], [5.08, 6.29, 34.18], [3.69, 6.25, 33.14], [3.69, 9.0, 33.15], [2.27, 8.97, 32.12], [3.68, 6.27, 31.09], [2.26, 7.52, 31.14], [2.23, 5.09, 31.13]], "relaxed_positions_A": [[2.76, 5.26, 7.65], [1.18, 2.55, 7.95], [2.64, 10.59, 7.92], [1.16, 7.87, 8.0], [2.9, 3.23, 7.71], [0.99, 0.77, 7.5], [2.8, 8.75, 7.84], [0.87, 6.09, 7.65], [5.63, 0.02, 9.17], [3.83, 8.04, 9.31], [5.7, 5.36, 9.24], [3.82, 2.66, 9.29], [5.69, 8.57, 9.37], [3.92, 6.1, 9.2], [0.02, 3.35, 9.3], [3.65, 0.7, 9.31], [2.88, 5.35, 10.9], [0.97, 2.7, 10.97], [2.79, 0.01, 10.95], [0.98, 7.96, 10.98], [2.87, 3.22, 10.94], [1.02, 0.77, 10.88], [2.85, 8.67, 10.96], [0.86, 6.0, 10.92], [0.0, 0.0, 12.56], [3.82, 8.04, 12.56], [5.67, 5.35, 12.56], [3.78, 2.62, 12.56], [0.04, 8.54, 12.56], [3.91, 6.12, 12.56], [5.66, 3.35, 12.56], [3.67, 0.67, 12.56], [2.87, 5.33, 14.19], [0.95, 2.71, 14.19], [2.81, 0.02, 14.19], [0.97, 7.96, 14.19], [2.86, 3.21, 14.19], [1.05, 0.78, 14.19], [2.85, 8.68, 14.19], [0.86, 6.0, 14.19], [0.0, 0.0, 15.82], [3.82, 8.04, 15.82], [5.67, 5.35, 15.82], [3.78, 2.62, 15.82], [0.04, 8.54, 15.82], [3.91, 6.12, 15.82], [5.66, 3.35, 15.82], [3.67, 0.67, 15.82], [2.87, 5.33, 17.46], [0.95, 2.71, 17.46], [2.81, 0.02, 17.46], [0.97, 7.96, 17.46], [2.86, 3.21, 17.46], [1.05, 0.78, 17.46], [2.85, 8.68, 17.46], [0.86, 6.0, 17.46], [0.0, 0.0, 19.09], [3.82, 8.04, 19.09], [5.67, 5.35, 19.09], [3.78, 2.62, 19.09], [0.04, 8.54, 19.09], [3.91, 6.12, 19.09], [5.66, 3.35, 19.09], [3.67, 0.67, 19.09], [2.87, 5.33, 20.72], [0.95, 2.71, 20.72], [2.81, 0.02, 20.72], [0.97, 7.96, 20.72], [2.86, 3.21, 20.72], [1.05, 0.78, 20.72], [2.85, 8.68, 20.72], [0.86, 6.0, 20.72], [0.0, 0.0, 22.35], [3.82, 8.04, 22.35], [5.67, 5.35, 22.35], [3.78, 2.62, 22.35], [0.04, 8.54, 22.35], [3.91, 6.12, 22.35], [5.66, 3.35, 22.35], [3.67, 0.67, 22.35], [2.87, 5.33, 23.98], [0.95, 2.71, 23.98], [2.81, 0.02, 23.98], [0.97, 7.96, 23.98], [2.86, 3.21, 23.98], [1.05, 0.78, 23.98], [2.85, 8.68, 23.98], [0.86, 6.0, 23.98], [0.02, 0.02, 25.66], [3.83, 8.04, 25.56], [5.65, 5.34, 25.6], [3.79, 2.63, 25.56], [0.04, 8.56, 25.54], [3.87, 6.1, 25.7], [5.66, 3.34, 25.55], [3.67, 0.68, 25.65], [2.79, 5.35, 27.4], [0.95, 2.71, 27.2], [2.82, 0.06, 27.35], [0.99, 7.98, 27.17], [2.81, 3.25, 27.16], [1.05, 0.79, 27.37], [2.84, 8.72, 27.19], [0.81, 6.03, 27.25], [5.68, 10.55, 28.94], [4.0, 7.95, 28.51], [5.44, 5.26, 28.7], [3.96, 2.56, 28.52], [5.71, 8.56, 28.65], [3.83, 6.18, 29.07], [5.57, 3.44, 28.58], [3.7, 0.79, 28.97], [0.82, 0.84, 53.0], [0.84, 3.79, 52.97], [2.26, 4.99, 52.75], [0.83, 2.31, 52.04], [2.25, 2.29, 50.99], [2.26, 5.01, 50.91], [0.84, 4.98, 49.92], [2.25, 2.38, 49.08], [0.83, 3.52, 49.02], [0.83, 1.07, 48.89], [2.25, 2.2, 47.11], [5.13, 10.4, 46.95], [0.83, 0.88, 46.94], [2.26, 3.6, 46.04], [0.84, 3.57, 45.02], [0.83, 1.02, 45.05], [2.24, 0.99, 44.03], [0.84, 3.72, 43.13], [2.26, 4.86, 43.12], [5.09, 2.4, 42.96], [0.84, 3.55, 41.18], [0.83, 1.09, 41.02], [2.25, 2.23, 41.01], [0.85, 4.96, 40.11], [2.27, 4.93, 39.1], [2.25, 2.37, 39.12], [0.83, 2.34, 38.11], [2.29, 10.4, 37.21], [0.82, 0.88, 37.19], [0.84, 3.75, 37.04], [2.27, 4.88, 35.24], [5.09, 2.42, 35.1], [0.84, 3.56, 35.07], [2.28, 0.96, 34.21], [0.82, 0.94, 33.27], [0.84, 3.64, 33.15], [5.11, 3.64, 32.11], [0.84, 1.03, 31.51], [5.08, 2.14, 31.19], [5.19, 10.41, 31.14], [0.85, 6.17, 53.0], [0.87, 9.12, 52.97], [2.29, 10.32, 52.75], [0.86, 7.64, 52.04], [2.28, 7.62, 50.99], [2.29, 10.34, 50.91], [0.87, 10.31, 49.92], [2.28, 7.71, 49.08], [0.86, 8.85, 49.02], [0.86, 6.4, 48.89], [2.28, 7.53, 47.11], [5.11, 5.06, 46.95], [0.85, 6.21, 46.94], [2.29, 8.94, 46.04], [0.87, 8.91, 45.02], [0.85, 6.35, 45.05], [2.27, 6.32, 44.03], [0.87, 9.05, 43.13], [2.29, 10.19, 43.12], [5.12, 7.73, 42.96], [0.86, 8.88, 41.18], [0.86, 6.42, 41.02], [2.28, 7.56, 41.01], [0.87, 10.29, 40.11], [2.29, 10.26, 39.1], [2.28, 7.71, 39.12], [0.86, 7.68, 38.11], [2.27, 5.07, 37.21], [0.85, 6.22, 37.19], [0.87, 9.08, 37.04], [2.29, 10.21, 35.25], [5.12, 7.75, 35.09], [0.87, 8.89, 35.08], [2.31, 6.29, 34.19], [0.87, 6.27, 33.23], [0.87, 8.99, 33.17], [5.13, 8.95, 32.16], [0.89, 6.34, 31.44], [5.13, 7.49, 31.24], [5.21, 5.07, 31.08], [3.66, 0.84, 53.0], [3.68, 3.79, 52.97], [5.1, 4.99, 52.75], [3.67, 2.31, 52.04], [5.09, 2.29, 50.99], [5.1, 5.01, 50.91], [3.68, 4.98, 49.92], [5.09, 2.38, 49.08], [3.67, 3.52, 49.02], [3.67, 1.07, 48.89], [5.09, 2.2, 47.11], [2.3, 10.4, 46.95], [3.67, 0.88, 46.94], [5.1, 3.6, 46.04], [3.68, 3.57, 45.02], [3.66, 1.02, 45.05], [5.08, 0.99, 44.03], [3.68, 3.72, 43.13], [5.1, 4.86, 43.12], [2.25, 2.4, 42.96], [3.68, 3.55, 41.18], [3.67, 1.09, 41.02], [5.09, 2.23, 41.01], [3.69, 4.96, 40.11], [5.1, 4.93, 39.1], [5.09, 2.37, 39.12], [3.67, 2.34, 38.11], [5.13, 10.4, 37.21], [3.66, 0.88, 37.19], [3.68, 3.75, 37.04], [5.1, 4.88, 35.24], [2.27, 2.42, 35.1], [3.68, 3.57, 35.06], [5.04, 0.96, 34.2], [3.65, 0.93, 33.14], [3.69, 3.66, 33.14], [2.27, 3.66, 32.12], [3.61, 0.94, 31.09], [2.22, 2.2, 31.15], [2.21, 10.43, 31.14], [3.69, 6.17, 53.0], [3.71, 9.12, 52.97], [5.13, 10.32, 52.75], [3.7, 7.64, 52.04], [5.12, 7.62, 50.99], [5.13, 10.34, 50.91], [3.71, 10.31, 49.92], [5.12, 7.71, 49.08], [3.7, 8.85, 49.02], [3.69, 6.4, 48.89], [5.11, 7.53, 47.11], [2.27, 5.06, 46.95], [3.69, 6.21, 46.94], [5.12, 8.94, 46.04], [3.7, 8.91, 45.02], [3.69, 6.35, 45.05], [5.11, 6.32, 44.03], [3.7, 9.05, 43.13], [5.12, 10.19, 43.12], [2.28, 7.73, 42.96], [3.7, 8.88, 41.18], [3.7, 6.42, 41.02], [5.12, 7.56, 41.01], [3.71, 10.29, 40.11], [5.13, 10.26, 39.1], [5.12, 7.71, 39.12], [3.7, 7.68, 38.11], [5.1, 5.07, 37.21], [3.69, 6.22, 37.19], [3.71, 9.08, 37.04], [5.12, 10.21, 35.24], [2.29, 7.75, 35.1], [3.7, 8.9, 35.07], [5.09, 6.29, 34.18], [3.7, 6.26, 33.14], [3.69, 9.01, 33.15], [2.28, 8.98, 32.12], [3.69, 6.28, 31.09], [2.27, 7.53, 31.14], [2.24, 5.09, 31.13]], "largest_force_eV_per_A": 0.019}, "run_times": ["structure search with the learned potential PET-MAD and D3 (272 atoms): 924 s on 16 vCPUs (AMD EPYC).", "r²SCAN+rVV10 potentials and edges of a bulk crystal in our DFT code, 2 runs (8 to 10 atoms): 5 to 13 s each on 16 vCPUs (AMD EPYC, Intel Xeon).", "HSE06 band edges of a bulk crystal in our DFT code, 2 runs (8 to 10 atoms): 9 to 27 s each on 16 vCPUs (Intel Xeon).", "r²SCAN+rVV10 relaxation of a slab in our DFT code, 3 runs (112 to 272 atoms): 123 to 523 s each on 16 vCPUs (AMD EPYC, Intel Xeon).", "r²SCAN+rVV10 single point of a slab in our DFT code, 3 runs (112 to 272 atoms): 67 to 257 s each on 16 vCPUs (AMD EPYC, Intel Xeon)."]}